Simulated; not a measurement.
{"formula": "La2WO4(TeO3)2", "space_group": "C2/c", "property": "Bader charges", "method": {"name": "r²SCAN, with Bader's analysis of the density", "program": "our DFT code", "known_error": "In our tests on over 100 crystals, our DFT code's and VASP's mean charges of an element differed by 0.01 e in the median, and by about 0.3 e at most, in perchlorates, where our DFT code's match a calculation with all the electrons."}, "notes": ["Sites are numbered by element in the order of the structure's list, and are given only where an element's atoms differ by 0.05 e or more.", "A Bader charge is not an oxidation state: in a salt it's usually smaller, and in an alloy it also counts how the atoms share the space.", "Our own script averages the atoms' charges, and gives any maximum of the density on a bond between two like atoms of a non-metal or metalloid to those atoms.", "The values leave out spin–orbit coupling.", "The remaining notes are on the crystal's structure and ground state.", "In a wide-gap oxide of Ti, V, Nb, Ta, Mo or W, the gap in r²SCAN is typically 0 to 15% below the measured edge of absorption, by our tests."], "values": {"mean_charges_e": {"La": 2.27, "W": 3.05, "Te": 2.37, "O": -1.23}, "charges_of_unlike_sites_e": {"O1": -1.2, "O2": -1.28, "O3": -1.13, "O4": -1.27, "O5": -1.29}, "mean_basin_volumes_Å3": {"La": 18.2, "W": 9.3, "Te": 17.7, "O": 14.0}}, "structure": {"cell": {"a": 12.968, "b": 5.578, "c": 12.238, "beta": 90.01}, "sites": [["La", "8f", 0.0969, 0.2417, 0.4434], ["W", "4e", 0, 0.7093, 0.25], ["Te", "8f", 0.1922, 0.2522, 0.1436], ["O", "8f", 0.0091, 0.3975, 0.6072], ["O", "8f", 0.0831, 0.1236, 0.0608], ["O", "8f", 0.1037, 0.0848, 0.7732], ["O", "8f", 0.1224, 0.4112, 0.2583], ["O", "8f", 0.2228, 0.4761, 0.5548]], "relaxed_in": "r²SCAN", "starting_structure": "a guess, made by putting other elements into another crystal's structure, and relaxing or resizing it with learned potentials"}, "ground_state": {"method": "r²SCAN", "program": "our DFT code", "energy_above_hull_meV_per_atom": 0, "magnetic_order": "none"}, "run_times": {"this_property": ["Our DFT code, r²SCAN single point with Bader charges (30 atoms, 108 k-points): 35 s on 16 vCPUs (Intel Xeon)."]}}